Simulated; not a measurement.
{"formula": "Sr2RhPt3", "space_group": "R-3m", "property": "Bader charges", "method": {"name": "r²SCAN, with Bader's analysis of the density", "program": "our DFT code", "known_error": "In our tests on over 100 crystals, our DFT code's and VASP's mean charges of an element differed by 0.01 e in the median, and by about 0.3 e at most, in perchlorates, where our DFT code's match a calculation with all the electrons."}, "notes": ["A Bader charge is not an oxidation state: in a salt it's usually smaller, and in an alloy it also counts how the atoms share the space.", "Our own script averages the atoms' charges, and gives any maximum of the density on a bond between two like atoms of a non-metal or metalloid to those atoms.", "Electrons between the atoms, as in an electride, count as an atom's unless the density has a maximum there.", "The values leave out spin–orbit coupling."], "structure": {"cell": {"a": 5.497, "c": 13.478}, "sites": [["Sr", "6c", 0, 0, 0.3744], ["Rh", "3a", 0, 0, 0], ["Pt", "9d", 0.5, 0, 0.5]], "relaxed_in": "r²SCAN", "starting_structure": "a guess, made by putting other elements into another crystal's structure, and relaxing or resizing it with learned potentials"}, "values": {"mean_charges_e": {"Sr": 1.36, "Rh": -0.46, "Pt": -0.75}, "mean_basin_volumes_Å3": {"Sr": 16.5, "Rh": 19.5, "Pt": 21.7}}, "ground_state": {"method": "r²SCAN", "program": "our DFT code", "energy_above_hull_meV_per_atom": 0, "magnetic_order": "none"}, "run_times": {"this_property": ["Our DFT code, r²SCAN single point with Bader charges (6 atoms, 9×9×9 k-mesh): 15 s on 4 vCPUs (AMD EPYC)."]}}